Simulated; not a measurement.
{"reaction": "Al(CH3)2Cl + HN(CH3)2 → Al(N(CH3)2)(CH3)2 + HCl", "what": "Protolysis in the gas: the N(CH3)2 of HN(CH3)2 takes the place of Cl on Al, and that leaves with its H.", "about": "One reaction of two uncharged molecules in the gas. The first is a precursor for atomic layer or chemical vapour deposition, a fragment of one or the product of its earlier exchanges, and the other a co-reactant, etchant, by-product or radical that it may meet. Such reactions run where doses overlap, and are only analogues of those on a surface. The reaction was listed by rule, so the same pair may react faster in another way, and its molecules may never have been made. Each is taken as a monomer, though some, such as BH3 and many of Al's, dimerise. Formulas show which atoms are joined, and no multiple bonds.", "method": {"program": "PySCF 2.15.1, in Gaussian basis sets with density fitting. Elements beyond Kr have scalar-relativistic core potentials, and lighter ones no relativity.", "search": "The learned potential OrbMol-v2 searched each molecule's shapes, conformers and spins. It sought the path from random guesses with the bonds half made, and by drawing the free molecules together, and followed each saddle down on both sides. Isomers of one complex are taken to interconvert freely.", "structures": "The lowest few forms of each molecule and the lowest path's saddles were relaxed in ωB97X-D3(BJ), in def2-TZVP with def2-SVP on C and H. So were that path's intermediates, and the reactants' complex and the deepest one where the potential binds them by over 34 kJ/mol, in one whole spin. That functional also gave the harmonic vibrations (by finite differences), the dipoles, the Mayer bond orders and the Hirshfeld charges, whose free atoms are spherical, spin-restricted Hartree–Fock ones.", "energies": "Single points on those structures in def2-TZVPD, with no counterpoise correction. ωB97M-V is the main method, and each molecule has the spin that is lowest in it. Open shells are unrestricted, and so is a singlet saddle, pair's complex or molecule with a partly filled d shell, where ωB97X-D3(BJ) finds that lower. Those states were tested for stability only in that functional, from which the others start. The d⁰ molecules of Cr, Ru and Os were tested too, unless a doubt says otherwise, but are taken as open shells only where all four functionals prefer that by 8 kJ/mol or more, since exact exchange favours it. Other singlet molecules are restricted and untested. r²SCAN has no exact exchange, and usually puts barriers too low. Spin–orbit coupling is left out, but for the levels of free O, OH and halogen atoms, which are from separate first-order PBE0 runs in our DFT code.", "CCSD(T)": "On restricted Hartree–Fock orbitals with a frozen core, in def2-TZVPP, plus MP2's change on going to def2-QZVPP. It isn't extrapolated to a complete basis. Transition metals' outer s and p shells, and the d shells of Ga to Br and In to I, are correlated in these valence bases with no counterpoise correction, which overbinds their saddles and complexes (by up to 26 kJ/mol, or 39%, in a few tests in MP2).", "thermal_terms": "Ideal gases at 1 bar, of rigid rotors with unscaled harmonic vibrations, each in one conformer. The entropy of modes under about 100 cm⁻¹ is damped by Grimme's formula. All the methods share these terms.", "rates": "Transition-state theory from the free reactants over each saddle, with Eckart's tunnelling. That is in series with their meeting, as hard spheres 5 Å across, and with the products' parting, by detailed balance with such a meeting (or for a single product, with its falling apart at kT/h). They're forward rates, in the limit of high pressure, with any complex in a steady state. An error of 10 kJ/mol changes one eightfold at 300 °C. The shared entropies' error can be tenfold too, and isn't in the spread."}, "known_errors": ["Against measurements on small molecules, ωB97M-V missed three of our five marks. Its reaction enthalpies are off by 7 kJ/mol on average (8%) in 27 cases with no transition metal, which passed, and by 20 (24%) in 14 with one, which missed. Its 16 rates of abstraction are off threefold on average, which passed. Its 12 other rates are off twentyfold, and their changes between like cases by 106%, which missed. The worst are its only two of transition metals: Ti(NMe2)4 with NH3 is ten million times too slow, for no known reason, and Fe(CO)4 with H2, which changes spin, 20,000 times too fast. Its 20 activation energies are off by 7 kJ/mol (42%), which missed. In that order CCSD(T), which lacks that Ti case, is off by 6%, 16%, elevenfold, eightfold and 21%. Four more cases have no calculated rate. Nearly all the rates are of silanes and germanes, and none is of Mo, W, Ru, Rh or Ir, nor of an exchange between centres, a silylation, an addition to an oxo or a transfer of O.", "In 47 random cases with a rate, most of them small, a separate search from other random starts gave one over ten times higher in 1 (2%), by 300,000 times, and over ten times lower in 2.", "DFT refines only the potential's lowest saddle for a stage, unless that fails. "], "molecules": {"Al(CH3)2Cl": {"spin": "singlet", "reacting_bonds": ["Al–Cl 2.11 Å, order 1.14"], "charges_e": ["Al +0.58"], "dipole_D": 2.18, "symmetry_number": 2}, "HN(CH3)2": {"spin": "singlet", "reacting_bonds": ["H–N 1.01 Å, order 0.98"], "dipole_D": 1.07, "symmetry_number": 1}, "Al(N(CH3)2)(CH3)2": {"spin": "singlet", "reacting_bonds": ["Al–N 1.78 Å, order 1.14"], "charges_e": ["Al +0.57"], "dipole_D": 0.17, "symmetry_number": 2}, "HCl": {"spin": "singlet", "reacting_bonds": ["H–Cl 1.28 Å, order 0.99"], "dipole_D": 1.26, "symmetry_number": 1}}, "reaction_enthalpy_at_298_K_kJ_mol": {"ωB97M-V": 73.6, "PW6B95-D3(BJ)": 75.4, "PBE0-D3(BJ)": 76.1, "r²SCAN-D4": 74.8, "CCSD(T)": 70.5, "range": "5.6 kJ/mol, 8% of their mean size", "signs": "agree"}, "of_which_zero_point_kJ_mol": -12.2, "reaction_entropy_at_298_K_J_mol_K": -33.9, "ωB97M-V_reaction_free_energy_at_1_bar_kJ_mol": {"100 °C": 86.3, "200 °C": 89.6, "300 °C": 92.7, "400 °C": 95.7}, "paths": [{"whole_spin": "singlet", "tries": 64, "path": "The lowest found. A lower one may exist.", "stages": [{"no_barrier": "On the potential the free products can fall together into the reactants' complex with no barrier. ωB97X-D3(BJ) single points at 21 places on that approach, from +2 to -243 kJ/mol over those molecules in their lowest spins, show none over 4 kJ/mol, though one between two of them wouldn't show, and that functional and basis tend to bind more than ωB97M-V does."}], "lowest_complexes_found": [{"what": "the reactants' complex", "enthalpy_over_the_free_reactants_at_298_K_kJ_mol": {"ωB97M-V": -134.8, "PW6B95-D3(BJ)": -130.6, "PBE0-D3(BJ)": -134.0, "r²SCAN-D4": -135.5, "range": "4.9 kJ/mol, 4% of their mean size", "signs": "agree"}, "entropy_at_298_K_J_mol_K": -176.7, "parting": ["Al–Cl 2.17 Å, order 1.00", "H–N 1.02 Å, order 0.94"], "forming": ["Al–N 2.04 Å, order 0.51", "H–Cl 3.00 Å, order 0.00"], "charge_on_the_first_reactants_atoms_e": -0.34}]}], "rates": {"no_saddle": "The methods enter only by the reaction's free energy, so their agreement says nothing of the rate's error.", "°C": [100, 200, 300, 400], "log10_rate_constant_cm3_per_molecule_and_s": {"ωB97M-V": [-21.5, -19.2, -17.7, -16.7], "PW6B95-D3(BJ)": [-21.7, -19.4, -17.9, -16.8], "PBE0-D3(BJ)": [-21.8, -19.5, -18.0, -16.9], "r²SCAN-D4": [-21.6, -19.3, -17.8, -16.8], "CCSD(T)": [-21.0, -18.9, -17.4, -16.4], "range": [0.8, 0.6, 0.6, 0.5]}, "ωB97M-V_log10_chance_per_collision": [-12.1, -9.9, -8.4, -7.4], "ωB97M-V_limited_at_300_°C_by": "the products' parting, so this is only a ceiling, and the need to line up can make the real rate far lower"}, "doubts": ["Some of these results are doubtful; see the notes after them."], "notes_on_the_results": {"doubts": ["At 100 °C and 1 bar a complex's free energy in ωB97M-V is 69 kJ/mol under both the free reactants' and the products'. So once collisions have cooled it the pair can be held there, and the products may come far more slowly than this rate, which counts only free reactants."]}, "run_times": ["search over shapes, conformers and spins, with the learned potential OrbMol-v2, 4 runs (2 to 18 atoms): 10 to 38 s each on 4 vCPUs (AMD EPYC).", "ωB97X-D3(BJ) relaxations and vibrations, and single points in four functionals, in PySCF, 3 runs (2 to 10 atoms): 8 to 141 s each on 4 vCPUs (AMD EPYC).", "ωB97X-D3(BJ) relaxations and vibrations, and single points in four functionals, in PySCF (18 atoms): 494 s on 8 vCPUs (Intel Xeon).", "search for a reaction's path, with the learned potential OrbMol-v2 (20 atoms): 743 s on 16 vCPUs (AMD EPYC).", "ωB97X-D3(BJ) single points along a path, in PySCF (20 atoms): 170 s on 8 vCPUs (AMD EPYC).", "ωB97X-D3(BJ) relaxation of a complex, its vibrations, and single points in four functionals, in PySCF (20 atoms): 902 s on 8 vCPUs (AMD EPYC).", "CCSD(T) in a triple-zeta basis, and MP2 in that and a quadruple-zeta one, in PySCF (10 atoms): 167 s on 8 vCPUs (AMD EPYC).", "CCSD(T) in a triple-zeta basis, and MP2 in that and a quadruple-zeta one, in PySCF, 2 runs (2 to 10 atoms): 4 to 91 s each on 4 vCPUs (AMD EPYC).", "CCSD(T) in a triple-zeta basis, and MP2 in that and a quadruple-zeta one, in PySCF (18 atoms): 1,502 s on 16 vCPUs (AMD EPYC)."]}